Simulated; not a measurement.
{"formula": "CeHO", "space_group": "P4/nmm", "property": "magnetic ground state among collinear orders", "method": {"name": "r²SCAN", "program": "dft", "known_error": "On compounds of Ce, Yb and the actinides in our tests, it told rightly whether a magnet has a net moment or is an antiferromagnet in 29 of 41, and gave moments to 30 of 43 that have no magnetic order. Its competing phases and elements may have used any of our builds. Put on one zero, their energies agreed within 0.13 meV per atom in nine of ten, but about one magnetic run in fifty ended in another state."}, "notes": ["The moments are spins alone, and a site's is that within a sphere whose radius is about 0.4 of its atom's shortest bond.", "A label such as Ce1 counts that element's sites, in the structure's order.", "The polarisation is averaged over about 0.1 eV.", "r²SCAN leaves the 4f electron of trivalent Ce at the Fermi level, which can make an insulator a metal. A partly filled 4f shell has several states in r²SCAN, and a calculation can end in one that is up to 0.1 eV per atom above the lowest.", "Without a U, r²SCAN can turn an insulating oxide or halide with moments into a metal.", "r²SCAN can give a metal moments that are too large, or that the real one lacks, and can choose the wrong order.", "The moment on Ce is the spin alone, without the orbital moment, which opposes the spin and is usually larger."], "caution": "Some of these results are doubtful; see the notes after them.", "values": {"magnetic_order": "ferromagnetic", "kind_of_order_is_decided_in_this_method": false, "net_moment_μB_per_formula_unit": 1.0, "magnetisation_T": 0.26, "site_moments_μB": {"Ce1": 0.9, "Ce2": 0.88, "Ce3": 0.9}, "spin_polarisation_at_fermi_level_percent": 99, "whole_band_gap_of_the_insulating_spin_eV": 2.85, "list_of_orders_from_another_structure_or_filling": [{"order": "spins opposed in all of the Ce2–Ce3 pairs at 3.74 Å, half of the Ce1–Ce3 pairs at 3.95 Å and half of the Ce1–Ce2 pairs at 3.97 Å", "energy_meV_per_magnetic_atom": -39}, {"order": "spins opposed in half of the Ce2–Ce3 pairs at 3.74 Å, none of the Ce1–Ce3 pairs at 3.95 Å and half of the Ce1–Ce2 pairs at 3.97 Å", "energy_meV_per_magnetic_atom": -36}, {"order": "spins opposed in half of the Ce2–Ce3 pairs at 3.74 Å, half of the Ce1–Ce3 pairs at 3.95 Å and none of the Ce1–Ce2 pairs at 3.97 Å", "energy_meV_per_magnetic_atom": -35}, {"order": "parallel spins", "energy_meV_per_magnetic_atom": 0}]}, "structure": {"origin_choice": 2, "cell": {"a": 7.94, "c": 5.591}, "sites": [["Ce", "2a", 0.75, 0.25, 0], ["Ce", "2c", 0.25, 0.25, 0.0574], ["Ce", "4e", 0, 0, 0.5], ["O", "8i", 0.25, 0.5143, 0.2605], ["H", "8i", 0.25, 0.0186, 0.7598]], "relaxed_in": "r²SCAN", "starting_structure": "a guess, made by putting other elements into another crystal's structure, and relaxing or resizing it with learned potentials"}, "ground_state": {"method": "r²SCAN", "program": "dft", "energy_above_hull_meV_per_atom": 0}, "notes_on_the_results": {"notes": ["By their coarse meshes of k-points, the list's energies can be several meV off.", "The runs in the list of orders had another structure, spin state or filling of the orbitals than the ground state, so their energies don't measure the coupling of its spins.", "The magnetic order is undecided, since the lowest states are too close to rank with confidence. One of them has opposed spins and no net moment, and the values are for another.", "This is the lowest state found from 37 collinear starts. The list's distances and energies, per Ce, are from rougher runs with fewer k-points, on the structure to which parallel spins first relaxed. With the two compared states relaxed and with the full k-points, the best other state lies 1.4 meV per Ce higher. The list leaves out further states, from −34 up.", "Parallel spins gain 43 meV per Ce by a distortion that changes the crystal's symmetry, to which an opposed order led, and the comparison allows for that. Much of that gain may come from another filling of the f orbitals, and not from the atoms' moves.", "It is a half-metal, with its gap in the minority spin."]}}